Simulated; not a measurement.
{"reaction": "IrH(PF3)3 + H2O → IrH2(OH)(PF3)3", "what": "Oxidative addition in the gas: the metal inserts into the O–H bond of H2O.", "about": "One reaction of two uncharged molecules in the gas. The first is a precursor for atomic layer or chemical vapour deposition, a fragment of one or the product of its earlier exchanges, and the other a co-reactant, etchant, by-product or radical that it may meet. Such reactions run where doses overlap, and are only analogues of those on a surface. The reaction was listed by rule, so the same pair may react faster in another way, and its molecules may never have been made. Each is taken as a monomer, though some, such as BH3 and many of Al's, dimerise. Formulas show which atoms are joined, and no multiple bonds.", "method": {"program": "PySCF 2.15.1, in Gaussian basis sets with density fitting. Elements beyond Kr have scalar-relativistic core potentials, and lighter ones no relativity.", "search": "The learned potential OrbMol-v2 searched each molecule's shapes, conformers and spins. It sought the path from random guesses with the bonds half made, and by drawing the free molecules together, and followed each saddle down on both sides. Isomers of one complex are taken to interconvert freely.", "structures": "The lowest few forms of each molecule and the lowest path's saddles were relaxed in ωB97X-D3(BJ), in def2-TZVP with def2-SVP on C and H. So were that path's intermediates, and the reactants' complex and the deepest one where the potential binds them by over 34 kJ/mol, in one whole spin. That functional also gave the harmonic vibrations (by finite differences), the dipoles, the Mayer bond orders and the Hirshfeld charges, whose free atoms are spherical, spin-restricted Hartree–Fock ones.", "energies": "Single points on those structures in def2-TZVPD, with no counterpoise correction. ωB97M-V is the main method, and each molecule has the spin that is lowest in it. Open shells are unrestricted, and so is a singlet saddle, pair's complex or molecule with a partly filled d shell, where ωB97X-D3(BJ) finds that lower. Those states were tested for stability only in that functional, from which the others start. The d⁰ molecules of Cr, Ru and Os were tested too, unless a doubt says otherwise, but are taken as open shells only where all four functionals prefer that by 8 kJ/mol or more, since exact exchange favours it. Other singlet molecules are restricted and untested. r²SCAN has no exact exchange, and usually puts barriers too low. Spin–orbit coupling is left out, but for the levels of free O, OH and halogen atoms, which are from separate first-order PBE0 runs in our DFT code.", "thermal_terms": "Ideal gases at 1 bar, of rigid rotors with unscaled harmonic vibrations, each in one conformer. The entropy of modes under about 100 cm⁻¹ is damped by Grimme's formula. All the methods share these terms.", "rates": "Transition-state theory from the free reactants over each saddle, with Eckart's tunnelling. That is in series with their meeting, as hard spheres 5 Å across, and with the products' parting, by detailed balance with such a meeting (or for a single product, with its falling apart at kT/h). They're forward rates, in the limit of high pressure, with any complex in a steady state. An error of 10 kJ/mol changes one eightfold at 300 °C. The shared entropies' error can be tenfold too, and isn't in the spread."}, "known_errors": ["Against measurements on small molecules, ωB97M-V missed three of our five marks. Its reaction enthalpies are off by 7 kJ/mol on average (8%) in 27 cases with no transition metal, which passed, and by 20 (24%) in 14 with one, which missed. Its 16 rates of abstraction are off threefold on average, which passed. Its 12 other rates are off twentyfold, and their changes between like cases by 106%, which missed. The worst are its only two of transition metals: Ti(NMe2)4 with NH3 is ten million times too slow, for no known reason, and Fe(CO)4 with H2, which changes spin, 20,000 times too fast. Its 20 activation energies are off by 7 kJ/mol (42%), which missed. In that order CCSD(T), which lacks that Ti case, is off by 6%, 16%, elevenfold, eightfold and 21%. Four more cases have no calculated rate. Nearly all the rates are of silanes and germanes, and none is of Mo, W, Ru, Rh or Ir, nor of an exchange between centres, a silylation, an addition to an oxo or a transfer of O.", "In 47 random cases with a rate, most of them small, a separate search from other random starts gave one over ten times higher in 1 (2%), by 300,000 times, and over ten times lower in 2.", "DFT refines only the potential's lowest saddle for a stage, unless that fails. "], "molecules": {"IrH(PF3)3": {"spin": "singlet", "charges_e": ["Ir -0.23"], "dipole_D": 0.33, "symmetry_number": 1}, "H2O": {"spin": "singlet", "reacting_bonds": ["O–H 0.96 Å, order 1.00"], "dipole_D": 2.05, "symmetry_number": 2}, "IrH2(OH)(PF3)3": {"spin": "singlet", "reacting_bonds": ["Ir–O 2.07 Å, order 0.67", "Ir–H 1.62 Å, order 0.79"], "charges_e": ["Ir -0.08"], "dipole_D": 1.61, "symmetry_number": 1}}, "the_parted_bond_in_the_product": "O–H 2.68 Å, order 0.00", "reaction_enthalpy_at_298_K_kJ_mol": {"ωB97M-V": -22.9, "PW6B95-D3(BJ)": -6.9, "PBE0-D3(BJ)": -15.1, "r²SCAN-D4": -32.1, "range": "25.2 kJ/mol, 131% of their mean size", "signs": "agree"}, "of_which_zero_point_kJ_mol": 6.6, "reaction_entropy_at_298_K_J_mol_K": -161.9, "ωB97M-V_reaction_free_energy_at_1_bar_kJ_mol": {"100 °C": 37.6, "200 °C": 54.0, "300 °C": 70.2, "400 °C": 86.3}, "paths": [{"whole_spin": "singlet", "tries": 128, "path": "The lowest found. A lower one may exist.", "stages": [{"saddle_between": "the reactants' complex and the product, by descents on the potential, whose saddle is like this one", "imaginary_mode_cm-1": "1370i", "enthalpy_over_the_free_reactants_at_298_K_kJ_mol": {"ωB97M-V": 98.3, "PW6B95-D3(BJ)": 109.6, "PBE0-D3(BJ)": 96.8, "r²SCAN-D4": 78.8, "range": "30.8 kJ/mol, 32% of their mean size", "signs": "agree"}, "of_which_zero_point_kJ_mol": -0.5, "entropy_at_298_K_J_mol_K": -154.3, "parting": ["O–H 1.40 Å, order 0.35"], "forming": ["Ir–O 2.17 Å, order 0.50", "Ir–H 1.67 Å, order 0.54"], "charge_on_the_first_reactants_atoms_e": 0.09, "structure_Å": "Ir 0.00 0.00 0.00; F -1.29 2.86 -0.96; P -0.94 1.42 -1.45; F -0.19 1.82 -2.75; F -2.31 1.03 -2.06; F 2.63 1.15 1.41; P 1.13 1.44 1.14; F 1.26 2.90 0.63; F 0.71 1.74 2.61; F 2.95 -1.33 -0.64; P 1.57 -1.01 -1.30; F 1.27 -2.41 -1.91; F 2.09 -0.30 -2.59; H 0.50 -0.96 1.22; O -1.80 -1.20 -0.10; H -1.63 -1.98 0.44; H -1.49 -0.13 0.75"}]}], "rates": {"°C": [100, 200, 300, 400], "log10_rate_constant_cm3_per_molecule_and_s": {"ωB97M-V": [-27.6, -24.8, -22.9, -21.5], "PW6B95-D3(BJ)": [-29.2, -26.0, -23.9, -22.3], "PBE0-D3(BJ)": [-27.4, -24.6, -22.7, -21.3], "r²SCAN-D4": [-24.9, -22.6, -21.1, -20.0], "range": [4.3, 3.4, 2.8, 2.3]}, "ωB97M-V_log10_chance_per_collision": [-18.3, -15.6, -13.7, -12.3], "ωB97M-V_limited_at_300_°C_by": "a saddle", "ωB97M-V_tunnelling_factor_at_the_highest_saddle": [4.4, 2.3, 1.7, 1.5]}, "doubts": ["A single product has to lose its energy in collisions, so at a reactor's low pressure the rate can be far lower, or the product may fall apart in another way."], "run_times": ["search over shapes, conformers and spins, with the learned potential OrbMol-v2, 3 runs (3 to 17 atoms): 13 to 70 s each on 4 vCPUs (AMD EPYC, Intel Xeon).", "ωB97X-D3(BJ) relaxations and vibrations, and single points in four functionals, in PySCF, 2 runs (14 to 17 atoms): 2,361 to 4,291 s each on 32 vCPUs (AMD EPYC).", "ωB97X-D3(BJ) relaxations and vibrations, and single points in four functionals, in PySCF (3 atoms): 18 s on 4 vCPUs (AMD EPYC).", "search for a reaction's path, with the learned potential OrbMol-v2, 2 runs (17 atoms): 519 to 579 s each on 16 vCPUs (AMD EPYC).", "ωB97X-D3(BJ) saddle search and vibrations, and single points in four functionals, in PySCF (17 atoms): 1,639 s on 32 vCPUs (AMD EPYC)."]}